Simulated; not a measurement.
{"subject": "Diffusion of the Co interstitial along the coincidence interface of Si-terminated CoSi2(111) with Ru(0001)", "series": ["Interstitials diffusing along the coincidence interface of Si-terminated CoSi2(111) with Ru(0001), in which the moving element changes", "Diffusion of the Co interstitial along interfaces of CoSi2 (fluorite), in which the liner or cap changes"], "method": "Plane-wave PAW r²SCAN, at a cutoff of 510 eV, with no spin–orbit coupling, zero-point energy, tunnelling or entropy. The periodic cell has 157 sites and one defect, 9.9 Å from its images. Its size is fixed, as are the atoms at its second interface, 15.3 Å away through the CoSi2 and 8.5 Å on the other side. The perfect crystal's cell has 96 sites, and meshes that are about as dense. A learned potential proposed the defect's forms and the hops between them, some of several atoms at once, from 4.5 Å into the CoSi2, where heights are negative, to 1.0 Å beyond the interface. An optimiser of ours then relaxed on r²SCAN's forces the forms that might be lowest, and the forms and saddles of the lowest routes, aiming at 0.03 eV/Å, on 4 k-points and with a Gaussian smearing of 0.25 eV. Those runs had no spin. Each relaxed hop was traced from end to end, in steps that move no atom by more than about 1 Å, so a short one may have no points but its ends and its top. No frequencies were calculated. Each energy is a single point on 27 k-points, with a search for lower electronic states, extrapolated from a smearing of 0.15 eV. There the program solves a few k-points and interpolates to the rest, and the search's trials take a coarser mesh. The other methods are such single points on r²SCAN's deciding structures, on 27 k-points, scaled to their own volume of CoSi2: PBEsol (390 eV, lengths × 0.9993) and RPBE (390 eV, lengths × 1.0144). Lengths, charges and moments are r²SCAN's. A route is a chain of hops that carries the defect on without end, at least partly along the named direction, and its migration barrier is its highest point over that defect's lowest form. Forms with Co on the other element's site, beside an extra atom of that, were sought too, and a barrier counts from one if it's lowest. Hops to them weren't sought systematically, though any that turned up count, and that atom wasn't followed away. The clean interface has the crystal's composition, and a strongly bound defect may mean that a real one doesn't. Each migration barrier counts from the lowest state in its own cell, so where the interface binds the mover it can have a higher one than the crystal and still carry more.", "known_errors": "In random cases without a gap, a second search, twice as hard and on another potential, changed the easiest direction's value by 0.03 eV on average (2% of the mean value), and by over 0.1 eV in 4 of 32, and the other direction's by 0.02 eV on average (1% of the mean value), and by over 0.1 eV in 3 of 32. In tests, mostly of metals' grain boundaries, a new search in a cell of about twice the area changed the easiest direction's value by 0.15 eV on average (8% of the mean value), and by over 0.1 eV in 7 of 12, and the other direction's by 0.13 eV on average (6% of the mean value), and by over 0.1 eV in 3 of 11. One ordered boundary or interface at 0 K isn't a real one, which is more disordered and has many routes. ", "lab_check": "This sort missed its lab check, of activation energies along wires' interfaces. Differences between liners or caps were off by 0.39 eV, or 128% of their measured size. Real liners and caps are often amorphous, and ours are crystals.", "clean_interface": {"method": "r²SCAN", "surface_cells_of_wire_and_partner": [7, 13], "angle_between_their_shortest_lattice_vectors_deg": 5.2, "wire_strain_percent": 0, "partner_principal_strains_percent": [2.0, 2.0], "wire_thickness_A": 15.3, "partner_thickness_A": 8.5, "wire_atoms_in_a_full_layer": 21, "wire_atoms_added_at_the_interface": 0, "wires_outer_layers": [{"atoms": 21, "spacing_from_the_partners_first_layer_A": 2.6}], "pairs_across_the_interface": {"Co-Ru": {"shortest_A": 2.7, "within_3.26_A": {"pairs_per_nm2": 17.5, "mean_A": 2.77}}, "Si-Ru": {"shortest_A": 2.28, "within_3.08_A": {"pairs_per_nm2": 29.2, "mean_A": 2.61}}}, "a_layer_of_the_wire": "It has 3 planes, over which its values are means. The outermost plane is 1.89 Å from the partner's first layer.", "work_of_separation_J_m2": 3.85, "work_of_parting_one_layer_within_the_wire_J_m2": 3.13, "found_by": "learned potentials' searches over translations and the number of the wire's formula units, with the lowest forms relaxed in r²SCAN. The orientation and termination were chosen, and the interface was kept sharp."}, "in_the_perfect_crystal": [{"defect": "the Co interstitial", "searched": {"PET-OMAT": {"starts": 148, "forms": 12, "paths": 334}, "r²SCAN": {"forms": 8, "paths": 1}}, "forms": [{"form": "A", "atoms_between_sites": ["Co"], "Co_atom_farthest_off_a_site": {"neighbours_A": {"Si": [2.41, 2.41, 2.41, 2.41, 2.41, 2.41, 2.41, 2.42], "Co": [2.58, 2.58, 2.58, 2.58, 2.58, 2.58]}, "next_atom_beyond_those_A": 4.4, "Voronoi_volume_A3": 10.1, "from_the_nearest_Co_site_A": 2.66, "Bader_charge_e": -0.16}, "host_atoms_well_off_their_sites": 1, "over_the_lowest_form_eV": {"r²SCAN": 0.0}}, {"form": "B", "atoms_between_sites": ["Co", "Co"], "Co_atom_farthest_off_a_site": {"neighbours_A": {"Si": [2.4, 2.4, 2.41, 2.42, 2.42, 2.43, 2.44, 2.49], "Co": [2.55, 2.57, 2.57, 2.58, 2.59, 2.59]}, "next_atom_beyond_those_A": 4.31, "Voronoi_volume_A3": 10.2, "from_the_nearest_Co_site_A": 2.64, "Bader_charge_e": -0.15}, "host_atoms_well_off_their_sites": 2, "over_the_lowest_form_eV": {"r²SCAN": 1.27}}, {"form": "C", "atoms_between_sites": ["Co", "Co"], "Co_atom_farthest_off_a_site": {"neighbours_A": {"Si": [2.33, 2.34, 2.35, 2.36, 2.44, 2.44, 2.45, 2.45], "Co": [2.57, 2.58, 2.59, 2.61, 2.63]}, "next_atom_beyond_those_A": 3.69, "Voronoi_volume_A3": 10.4, "from_the_nearest_Co_site_A": 2.6, "Bader_charge_e": -0.3}, "host_atoms_well_off_their_sites": 2, "over_the_lowest_form_eV": {"r²SCAN": 1.5}}, {"form": "D", "atoms_between_sites": ["Co", "Co"], "Co_atom_farthest_off_a_site": {"neighbours_A": {"Si": [2.39, 2.39, 2.4, 2.4, 2.41, 2.41, 2.41, 2.41], "Co": [2.58, 2.58, 2.6, 2.6, 2.61, 2.61]}, "next_atom_beyond_those_A": 3.88, "Voronoi_volume_A3": 10.1, "from_the_nearest_Co_site_A": 2.65, "Bader_charge_e": -0.2}, "host_atoms_well_off_their_sites": 2, "over_the_lowest_form_eV": {"r²SCAN": 1.66}}, {"form": "E", "atoms_between_sites": ["Co", "Co"], "Co_atom_farthest_off_a_site": {"neighbours_A": {"Si": [2.27, 2.27, 2.27, 2.27, 2.57, 2.57, 2.57, 2.57], "Co": [2.6, 2.6, 2.6, 2.6, 2.9]}, "next_atom_beyond_those_A": 4.25, "Voronoi_volume_A3": 10.9, "from_the_nearest_Co_site_A": 2.39, "Bader_charge_e": -0.37}, "host_atoms_well_off_their_sites": 2, "over_the_lowest_form_eV": {"r²SCAN": 1.71}}, {"form": "F", "atoms_between_sites": ["Co", "Co"], "Co_atom_farthest_off_a_site": {"neighbours_A": {"Si": [2.4, 2.4, 2.4, 2.4, 2.41, 2.41, 2.41, 2.41], "Co": [2.58, 2.59, 2.6, 2.6, 2.6, 2.6]}, "next_atom_beyond_those_A": 4.39, "Voronoi_volume_A3": 10.1, "from_the_nearest_Co_site_A": 2.66, "Bader_charge_e": -0.18}, "host_atoms_well_off_their_sites": 2, "over_the_lowest_form_eV": {"r²SCAN": 1.82}}, {"form": "G", "atoms_between_sites": ["Co", "Co", "Co"], "Co_atom_farthest_off_a_site": {"neighbours_A": {"Si": [2.31, 2.32, 2.35, 2.35, 2.39, 2.39, 2.4, 2.4], "Co": [2.58, 2.58, 2.59, 2.59]}, "next_atom_beyond_those_A": 3.7, "Voronoi_volume_A3": 10.2, "from_the_nearest_Co_site_A": 2.65, "Bader_charge_e": -0.4}, "host_atoms_well_off_their_sites": 3, "over_the_lowest_form_eV": {"r²SCAN": 2.73}}, {"form": "H", "atoms_between_sites": ["Co", "Co", "Co"], "Co_atom_farthest_off_a_site": {"neighbours_A": {"Si": [2.34, 2.36, 2.38, 2.42, 2.43, 2.43, 2.44, 2.46], "Co": [2.54, 2.56, 2.56, 2.58, 2.72]}, "next_atom_beyond_those_A": 4.25, "Voronoi_volume_A3": 10.4, "from_the_nearest_Co_site_A": 2.59, "Bader_charge_e": -0.25}, "host_atoms_well_off_their_sites": 3, "over_the_lowest_form_eV": {"r²SCAN": 2.85}}], "main_hops": [{"hop": 1, "between_forms": ["A", "E"], "atoms_that_move_A": [["Co", 2.47]], "Co_at_the_top": {"neighbours_A": {"Si": [2.17, 2.17, 2.17, 2.17]}, "next_atom_beyond_those_A": 2.92, "Voronoi_volume_A3": 13.6, "Bader_charge_e": -0.78}, "top_over_its_two_ends_eV": {"r²SCAN": [2.7, 0.99]}, "top_over_the_lowest_form_eV": {"r²SCAN": 2.7}}], "lowest_route_in_any_direction": {"hops_in_a_repeat": 2, "repeat_A": 5.32, "highest_hop": 1, "migration_barrier_eV": {"r²SCAN": 2.7, "PBEsol": 2.58, "RPBE": 2.33}}}], "at_the_interface": [{"defect": "the Co interstitial", "searched": {"PET-OMAT": {"starts": 228, "forms": 34, "paths": 778}, "r²SCAN": {"forms": 7, "paths": 2, "further_tops_looked_at": 26}}, "forms": [{"form": "A", "atoms_between_sites": ["Co"], "Co_atom_farthest_off_a_site": {"height_A": -3.32, "neighbours_A": {"Si": [2.31, 2.39, 2.39, 2.39, 2.45, 2.45, 2.46, 2.46], "Co": [2.52, 2.52, 2.52, 2.59, 2.59, 2.59]}, "next_atom_beyond_those_A": 4.25, "Voronoi_volume_A3": 10.0, "from_the_nearest_Co_site_A": 2.59, "Bader_charge_e": -0.2}, "host_atoms_well_off_their_sites": 1, "over_the_lowest_form_eV": {"r²SCAN": 0.0}}, {"form": "B", "atoms_between_sites": ["Co"], "Co_atom_farthest_off_a_site": {"height_A": -3.15, "neighbours_A": {"Si": [2.35, 2.38, 2.38, 2.38, 2.39, 2.45, 2.45, 2.49], "Co": [2.54, 2.58, 2.6, 2.61, 2.62, 2.7]}, "next_atom_beyond_those_A": 4.14, "Voronoi_volume_A3": 10.2, "from_the_nearest_Co_site_A": 2.59, "Bader_charge_e": -0.22}, "host_atoms_well_off_their_sites": 1, "over_the_lowest_form_eV": {"r²SCAN": 0.58}}, {"form": "C", "atoms_between_sites": ["Co"], "Co_atom_farthest_off_a_site": {"height_A": -3.1, "neighbours_A": {"Si": [2.31, 2.35, 2.36, 2.39, 2.39, 2.4, 2.53, 2.55], "Co": [2.53, 2.56, 2.62, 2.66, 2.69, 2.74]}, "next_atom_beyond_those_A": 4.26, "Voronoi_volume_A3": 10.3, "from_the_nearest_Co_site_A": 2.57, "Bader_charge_e": -0.2, "moment_muB": 0.43}, "host_atoms_well_off_their_sites": 1, "over_the_lowest_form_eV": {"r²SCAN": 0.83}}, {"form": "D", "atoms_between_sites": ["Co", "Co"], "Co_atom_farthest_off_a_site": {"height_A": -3.09, "neighbours_A": {"Si": [2.27, 2.33, 2.4, 2.41, 2.41, 2.41, 2.45, 2.49], "Co": [2.59, 2.61, 2.63, 2.65, 2.67]}, "next_atom_beyond_those_A": 3.7, "Voronoi_volume_A3": 10.4, "from_the_nearest_Co_site_A": 2.55, "Bader_charge_e": -0.35}, "host_atoms_well_off_their_sites": 2, "over_the_lowest_form_eV": {"r²SCAN": 1.2}}, {"form": "E", "atoms_between_sites": ["Co", "Co"], "Co_atom_farthest_off_a_site": {"height_A": -3.28, "neighbours_A": {"Si": [2.29, 2.33, 2.35, 2.4, 2.4, 2.42, 2.46, 2.52], "Co": [2.5, 2.54, 2.58, 2.59, 2.65]}, "next_atom_beyond_those_A": 3.7, "Voronoi_volume_A3": 10.3, "from_the_nearest_Co_site_A": 2.52, "Bader_charge_e": -0.33, "moment_muB": -0.03}, "host_atoms_well_off_their_sites": 2, "over_the_lowest_form_eV": {"r²SCAN": 1.36}}, {"form": "F", "atoms_between_sites": ["Co", "Co"], "Co_atom_farthest_off_a_site": {"height_A": -3.37, "neighbours_A": {"Si": [2.25, 2.33, 2.35, 2.42, 2.43, 2.47, 2.48, 2.49], "Co": [2.51, 2.51, 2.55, 2.57, 2.6]}, "next_atom_beyond_those_A": 4.23, "Voronoi_volume_A3": 10.2, "from_the_nearest_Co_site_A": 2.61, "Bader_charge_e": -0.32}, "host_atoms_well_off_their_sites": 2, "over_the_lowest_form_eV": {"r²SCAN": 1.47}}, {"form": "G", "atoms_between_sites": ["Co"], "Co_atom_farthest_off_a_site": {"height_A": -0.63, "neighbours_A": {"Si": [2.08, 2.28, 2.32, 2.38], "Ru": [2.29, 2.49, 2.62], "Co": [2.36, 2.49, 2.49]}, "next_atom_beyond_those_A": 3.17, "Voronoi_volume_A3": 10.2, "from_the_nearest_Co_site_A": 2.11, "Bader_charge_e": -0.61}, "host_atoms_well_off_their_sites": 1, "over_the_lowest_form_eV": {"r²SCAN": 1.63}}], "main_hops": [{"hop": 1, "between_forms": ["G", "G"], "atoms_that_move_A": [["Co", 2.11], ["Co", 2.06]], "Co_at_the_top": {"height_A": -0.91, "neighbours_A": {"Si": [2.11, 2.27, 2.34], "Co": [2.46, 2.76, 2.83], "Ru": [2.5, 2.59, 2.7]}, "next_atom_beyond_those_A": 3.16, "Voronoi_volume_A3": 13.3, "Bader_charge_e": -0.3, "moment_muB": 0.98}, "top_over_its_two_ends_eV": {"r²SCAN": [0.73, 0.73]}, "top_over_the_lowest_form_eV": {"r²SCAN": 2.37}}, {"hop": 2, "between_forms": ["A", "G"], "atoms_that_move_A": [["Co", 2.69], ["Co", 2.65]], "Co_at_the_top": {"height_A": -1.95, "neighbours_A": {"Si": [2.19, 2.19, 2.2, 2.25, 2.35], "Co": [2.36]}, "next_atom_beyond_those_A": 2.88, "Voronoi_volume_A3": 12.0, "Bader_charge_e": -0.76, "moment_muB": 0.31}, "top_over_its_two_ends_eV": {"r²SCAN": [2.7, 1.07]}, "top_over_the_lowest_form_eV": {"r²SCAN": 2.7}}], "lowest_route_along_[-101]": {"hops_in_a_repeat": 3, "repeat_A": {"[-101]": 9.4, "[1-21]": 3.26}, "highest_hop": 2, "migration_barrier_eV": {"r²SCAN": 2.7, "PBEsol": 2.71, "RPBE": 2.25}}, "lowest_route_along_[1-21]": {"hops_in_a_repeat": 3, "repeat_A": {"[-101]": 9.4, "[1-21]": 3.26}, "highest_hop": 2, "migration_barrier_eV": {"r²SCAN": 2.7, "PBEsol": 2.71, "RPBE": 2.25}}}], "result": {"in the perfect crystal": {"migration_barrier_eV": {"r²SCAN": 2.7, "PBEsol": 2.58, "RPBE": 2.33}}, "along [-101]": {"migration_barrier_eV": {"r²SCAN": 2.7, "PBEsol": 2.71, "RPBE": 2.25}}, "along [1-21]": {"migration_barrier_eV": {"r²SCAN": 2.7, "PBEsol": 2.71, "RPBE": 2.25}}, "segregation_energy_eV_negative_if_bound": {"r²SCAN": -0.38, "PBEsol": -0.4, "RPBE": -0.39}, "easiest_top_over_the_lowest_state_in_the_perfect_crystal_eV": {"r²SCAN": 2.33, "PBEsol": 2.31, "RPBE": 1.86}, "easiest_direction_less_the_perfect_crystal_eV": {"r²SCAN": 0.01, "PBEsol": 0.13, "RPBE": -0.08}, "agreement": "The methods disagree on the sign. In RPBE the migration barrier is lower along the interface. In PBEsol the migration barrier is higher along the interface. In r²SCAN the difference is within 0.05 eV of zero. They span 0.21 eV, or 162% of the largest.", "with_the_segregation_energy_counted": {"about": "That difference plus the segregation energy is the change in the activation energy of the flux that this defect carries, while it's dilute and in equilibrium with the perfect crystal. A strongly bound one soon fills its sites, and then gains less. Another defect may carry more.", "easiest_direction_less_the_perfect_crystal_eV": {"r²SCAN": -0.37, "PBEsol": -0.27, "RPBE": -0.47}, "agreement": "The methods agree on the sign. In r²SCAN, PBEsol and RPBE that flux has a lower activation energy along the interface. They span 0.20 eV, or 43% of the largest."}, "log10_rates": {"about": "The common logarithm of (kT/h) exp(−E/kT), per second, with that migration barrier as E. The prefactor is assumed, and entropies and correlation are left out, so it may be off by a few powers of ten. It's for a defect that is already there.", "at_100_C": {"easiest direction": {"r²SCAN": -23.6, "PBEsol": -23.7, "RPBE": -17.5, "spread": 6.2}, "perfect crystal": {"r²SCAN": -23.6, "PBEsol": -22.0, "RPBE": -18.6, "spread": 5.0}}, "at_400_C": {"easiest direction": {"r²SCAN": -7.1, "PBEsol": -7.1, "RPBE": -3.7, "spread": 3.4}, "perfect crystal": {"r²SCAN": -7.1, "PBEsol": -6.2, "RPBE": -4.3, "spread": 2.8}}}}, "structures": {"of": "the Co interstitial, at the interface, relaxed in r²SCAN", "cell_A": [[9.3964, 3.255, 0.0], [-7.5171, 6.51, 0.0], [5.6379, -1.085, 23.7908]], "interface_at_z_A": 11.9, "symbols": "Si Si Si Si Si Si Si Si Si Si Si Si Si Si Ru Ru Ru Ru Ru Ru Ru Ru Ru Ru Ru Ru Ru Co Co Co Co Co Co Co Si Si Si Si Si Si Si Si Si Si Si Si Si Si Si Si Si Si Si Si Si Si Si Si Si Si Si Si Si Si Si Si Si Si Si Si Si Si Si Si Si Si Si Si Si Si Si Si Si Si Si Si Si Si Si Si Ru Ru Ru Ru Ru Ru Ru Ru Ru Ru Ru Ru Ru Ru Ru Ru Ru Ru Ru Ru Ru Ru Ru Ru Ru Ru Ru Ru Ru Ru Ru Ru Ru Ru Ru Ru Ru Ru Ru Co Co Co Co Co Co Co Co Co Co Co Co Co Co Co Co Co Co Co Co Co Co Co Co Co Co Co Co Co", "lowest_form_A": [[-1.89, 5.43, 21.04], [3.79, 1.95, 21.06], [1.66, 5.5, 21.06], [7.39, 1.99, 21.03], [5.8, 5.58, 21.06], [11.48, 2.16, 21.03], [9.28, 5.62, 21.03], [13.09, 3.25, 22.63], [1.9, 3.27, 22.48], [7.53, 0.05, 22.63], [5.6, 3.27, 22.48], [3.75, 6.48, 22.48], [9.39, 3.26, 22.49], [7.54, 6.47, 22.63], [6.15, 7.72, 19.24], [7.74, 5.47, 19.13], [9.39, 3.26, 19.7], [3.37, 7.49, 19.08], [4.96, 5.23, 18.98], [6.66, 3.1, 19.08], [8.29, 0.73, 19.13], [2.38, 4.94, 18.98], [3.91, 2.86, 18.98], [5.48, 0.58, 19.24], [-0.38, 4.73, 19.24], [1.21, 2.44, 19.08], [12.13, 3.57, 19.13], [5.69, 7.6, 21.93], [11.17, 4.37, 21.52], [-0.04, 4.4, 21.93], [5.6, 1.03, 21.93], [3.75, 4.34, 21.36], [9.46, 1.16, 21.52], [7.53, 4.24, 21.52], [-5.64, 5.43, 0.36], [-0.01, 2.17, 0.36], [-1.89, 5.43, 0.12], [3.77, 2.18, 0.17], [1.87, 5.4, 0.17], [-0.01, 8.68, 0.36], [5.61, 5.44, 0.17], [9.38, 3.26, 1.79], [-1.88, 3.28, 1.82], [-3.76, 6.49, 1.82], [1.86, 3.3, 1.79], [-0.04, 6.51, 1.82], [5.59, 3.23, 1.79], [3.78, 6.49, 1.79], [-3.76, 4.34, 3.31], [1.88, 1.09, 3.36], [-0.01, 4.35, 3.31], [-1.89, 7.6, 3.31], [3.75, 4.34, 3.29], [1.86, 7.59, 3.35], [7.5, 4.36, 3.36], [3.76, 8.67, 4.84], [-0.01, 2.18, 4.84], [-1.89, 5.43, 4.9], [3.76, 2.18, 4.88], [1.87, 5.41, 4.88], [7.5, 2.17, 4.84], [5.62, 5.43, 4.88], [-1.91, 3.28, 6.4], [-3.74, 6.52, 6.4], [1.89, 3.24, 6.37], [-0.01, 6.48, 6.4], [5.64, 3.29, 6.37], [3.72, 6.5, 6.37], [9.39, 3.26, 6.26], [5.65, 7.59, 8.02], [1.95, 1.14, 7.8], [-0.02, 4.36, 8.01], [5.62, 1.07, 8.02], [3.75, 4.34, 8.07], [1.87, 7.5, 7.8], [7.43, 4.39, 7.8], [-0.05, 2.31, 9.4], [-1.89, 5.43, 9.51], [3.75, 2.2, 9.52], [1.89, 5.41, 9.52], [7.41, 2.07, 9.4], [5.61, 5.42, 9.52], [3.89, 8.64, 9.4], [7.6, 6.28, 10.98], [3.5, 0.04, 10.98], [1.71, 3.08, 10.94], [0.15, 6.7, 10.98], [5.86, 3.21, 10.94], [3.67, 6.74, 10.94], [9.39, 3.26, 11.03], [4.77, 8.37, 12.87], [6.28, 6.24, 12.93], [7.86, 3.97, 12.75], [2.02, 8.09, 12.75], [3.58, 5.83, 13.02], [5.12, 3.74, 13.02], [6.73, 1.44, 12.87], [0.84, 5.58, 12.93], [2.54, 3.46, 13.02], [4.13, 1.2, 12.93], [-1.89, 5.43, 12.31], [-0.25, 3.22, 12.87], [1.37, 0.97, 12.75], [6.23, 7.82, 14.97], [7.8, 5.52, 14.92], [9.39, 3.26, 14.86], [3.43, 7.57, 14.94], [5.08, 5.31, 15.03], [6.7, 3.01, 14.94], [0.7, 7.26, 14.92], [2.25, 5.01, 15.04], [3.92, 2.7, 15.03], [5.52, 0.45, 14.96], [-0.5, 4.76, 14.97], [1.12, 2.45, 14.94], [2.75, 0.24, 14.92], [4.75, 8.44, 17.08], [6.38, 6.24, 17.06], [7.99, 3.92, 17.04], [9.51, 1.72, 17.04], [3.58, 5.99, 16.97], [5.26, 3.67, 16.97], [6.79, 1.42, 17.08], [0.79, 5.67, 17.06], [2.41, 3.37, 16.97], [4.07, 1.12, 17.06], [-1.89, 5.43, 17.13], [-0.3, 3.16, 17.08], [10.66, 4.13, 17.04], [1.87, 7.55, 1.07], [7.46, 4.37, 1.07], [-3.72, 4.33, 0.98], [1.91, 1.11, 1.07], [-0.02, 4.39, 0.98], [-1.92, 7.56, 0.98], [3.75, 4.34, 0.96], [3.75, 6.5, 4.08], [9.39, 3.26, 4.06], [-1.89, 3.27, 4.12], [-3.75, 6.51, 4.12], [1.88, 3.26, 4.08], [-0.02, 6.5, 4.12], [5.62, 3.26, 4.08], [5.56, 5.46, 7.21], [3.75, 8.69, 7.15], [-0.01, 2.16, 7.15], [-1.89, 5.43, 7.24], [3.82, 2.22, 7.21], [1.88, 5.34, 7.21], [7.52, 2.17, 7.15], [7.57, 4.26, 10.0], [5.73, 7.56, 10.49], [1.77, 1.07, 10.0], [-0.03, 4.45, 10.49], [5.55, 1.01, 10.49], [3.75, 4.34, 10.62], [1.91, 7.69, 10.0], [-0.01, 0.0, 8.57]], "top_of_the_easiest_route_A": [[-1.89, 5.43, 21.04], [3.79, 1.95, 21.06], [1.66, 5.5, 21.06], [7.39, 1.99, 21.03], [5.8, 5.58, 21.06], [11.48, 2.16, 21.03], [9.28, 5.62, 21.03], [13.09, 3.25, 22.63], [1.9, 3.27, 22.48], [7.53, 0.05, 22.63], [5.6, 3.27, 22.48], [3.75, 6.48, 22.48], [9.39, 3.26, 22.49], [7.54, 6.47, 22.63], [6.15, 7.72, 19.24], [7.74, 5.47, 19.13], [9.39, 3.26, 19.7], [3.37, 7.49, 19.08], [4.96, 5.23, 18.98], [6.66, 3.1, 19.08], [8.29, 0.73, 19.13], [2.38, 4.94, 18.98], [3.91, 2.86, 18.98], [5.48, 0.58, 19.24], [-0.38, 4.73, 19.24], [1.21, 2.44, 19.08], [12.13, 3.57, 19.13], [5.69, 7.6, 21.93], [11.17, 4.37, 21.52], [-0.04, 4.4, 21.93], [5.6, 1.03, 21.93], [3.75, 4.34, 21.36], [9.46, 1.16, 21.52], [7.53, 4.24, 21.52], [-5.65, 5.39, 0.36], [-0.01, 2.13, 0.36], [-1.9, 5.4, 0.11], [3.77, 2.16, 0.16], [1.87, 5.38, 0.16], [-0.02, 8.64, 0.36], [5.61, 5.41, 0.16], [9.39, 3.21, 1.81], [-1.87, 3.24, 1.77], [-3.76, 6.43, 1.83], [1.87, 3.26, 1.73], [-0.04, 6.47, 1.78], [5.59, 3.19, 1.74], [3.78, 6.46, 1.8], [-3.76, 4.26, 3.29], [1.89, 0.98, 3.35], [-0.0, 4.26, 3.27], [-1.91, 7.5, 3.29], [3.76, 4.29, 3.27], [1.87, 7.5, 3.34], [7.53, 4.25, 3.34], [3.75, 8.57, 4.95], [0.01, 2.09, 4.77], [-1.89, 5.31, 4.86], [3.76, 2.08, 4.79], [1.88, 5.32, 4.8], [7.5, 2.07, 4.75], [5.64, 5.33, 4.82], [-1.89, 3.14, 6.33], [-3.77, 6.32, 6.42], [1.92, 3.13, 6.28], [-0.01, 6.32, 6.33], [5.62, 3.16, 6.29], [3.76, 6.4, 6.4], [9.39, 3.1, 6.36], [5.71, 7.42, 8.04], [1.9, 1.03, 7.71], [0.01, 4.2, 7.92], [5.59, 0.9, 7.91], [3.82, 4.14, 7.9], [1.79, 7.4, 7.79], [7.54, 4.18, 7.71], [0.05, 2.07, 9.28], [-1.73, 5.26, 9.46], [3.77, 1.9, 9.38], [1.95, 5.01, 9.26], [7.33, 1.95, 9.22], [5.83, 5.14, 9.34], [4.03, 8.1, 9.74], [7.78, 6.0, 11.01], [3.66, -0.14, 10.93], [1.84, 2.69, 10.87], [0.21, 6.69, 10.94], [5.92, 3.04, 10.92], [4.58, 5.88, 11.22], [9.43, 3.33, 11.21], [4.79, 8.41, 12.88], [6.33, 6.28, 12.92], [7.81, 4.01, 12.75], [2.02, 8.11, 12.82], [3.5, 5.99, 13.21], [5.1, 3.81, 12.93], [6.74, 1.44, 12.85], [0.84, 5.69, 13.0], [2.51, 3.53, 12.91], [4.13, 1.21, 12.88], [-1.82, 5.43, 12.3], [-0.23, 3.24, 12.89], [1.44, 1.02, 12.77], [6.23, 7.85, 14.98], [7.82, 5.54, 14.94], [9.37, 3.3, 14.91], [3.43, 7.67, 15.02], [5.11, 5.31, 15.04], [6.68, 3.03, 14.92], [0.7, 7.32, 14.96], [2.22, 4.99, 15.08], [3.9, 2.76, 14.97], [5.51, 0.48, 14.95], [-0.52, 4.76, 15.0], [1.15, 2.49, 14.93], [2.77, 0.26, 14.93], [4.77, 8.46, 17.11], [6.38, 6.25, 17.06], [7.97, 3.94, 17.04], [9.49, 1.76, 17.08], [3.58, 6.0, 16.97], [5.24, 3.67, 16.96], [6.78, 1.44, 17.08], [0.78, 5.69, 17.07], [2.43, 3.36, 16.98], [4.07, 1.16, 17.04], [-1.9, 5.44, 17.14], [-0.29, 3.17, 17.1], [10.66, 4.16, 17.05], [1.87, 7.51, 1.07], [7.47, 4.32, 1.07], [-3.73, 4.3, 0.97], [1.91, 1.08, 1.07], [-0.03, 4.35, 0.95], [-1.94, 7.52, 0.97], [3.75, 4.32, 0.95], [3.76, 6.45, 4.11], [9.42, 3.15, 4.1], [-1.88, 3.17, 4.05], [-3.78, 6.38, 4.15], [1.89, 3.17, 4.0], [-0.02, 6.4, 4.06], [5.62, 3.18, 4.01], [5.64, 5.32, 7.13], [3.72, 8.54, 7.44], [0.02, 2.08, 7.04], [-1.87, 5.26, 7.2], [3.8, 2.02, 7.09], [1.89, 5.25, 7.11], [7.44, 1.98, 7.01], [7.71, 4.02, 9.95], [6.01, 7.35, 10.49], [1.8, 0.64, 9.89], [0.12, 4.24, 10.44], [5.63, 0.86, 10.38], [3.81, 3.99, 10.28], [2.36, 6.04, 11.06], [-0.03, -1.71, 9.95]]}, "run_times": ["search for forms and paths on the learned potential PET-OMAT (158 atoms): 5,507 s on 16 vCPUs (AMD EPYC).", "r²SCAN relaxations of forms, paths and saddles in the DFT code, 23 runs (97 to 158 atoms): 182 to 3,517 s each on 8 vCPUs (AMD EPYC, Intel Xeon).", "search for forms and paths on the learned potential PET-OMAT, 8 runs (97 to 158 atoms): 3 to 1,840 s each on 8 vCPUs (AMD EPYC, Intel Xeon).", "r²SCAN single point, with a search for lower electronic states, in the DFT code, 10 runs (157 to 158 atoms): 53 to 83 s each on one H200.", "PBEsol stresses of the perfect crystal, for its lattice, in the DFT code (3 atoms): 6 s on 16 vCPUs (AMD EPYC).", "PBEsol single point, with a search for lower electronic states, in the DFT code, 3 runs (157 to 158 atoms): 26 to 28 s each on one H200.", "RPBE stresses of the perfect crystal, for its lattice, in the DFT code (3 atoms): 6 s on 16 vCPUs (AMD EPYC).", "RPBE single point, with a search for lower electronic states, in the DFT code, 3 runs (157 to 158 atoms): 26 to 46 s each on one H200.", "r²SCAN single point, with a search for lower electronic states, in the DFT code, 10 runs (96 to 97 atoms): 340 to 845 s each on 8 vCPUs (AMD EPYC, Intel Xeon).", "PBEsol single point, with a search for lower electronic states, in the DFT code, 3 runs (96 to 97 atoms): 149 to 194 s each on 8 vCPUs (AMD EPYC).", "RPBE single point, with a search for lower electronic states, in the DFT code, 3 runs (96 to 97 atoms): 137 to 247 s each on 8 vCPUs (AMD EPYC)."]}